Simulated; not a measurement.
{"series": "Pairs of Li on a site of Mg with a defect on a site of Mg in rock-salt MgO, at the charge -1", "what_changes": "the partner", "about": "These values are gathered from the members' own records, and the series may have further members that aren't given here. A pair of members is compared in the methods that have both. The methods disagree on it if two put it in opposite orders, each by more than any stated margin, and it's otherwise too close to tell if one is within that margin. Signs are counted likewise. A percentage is null where the mean size is within the margin. Agreement between methods doesn't show that they're right.", "quantities": [{"quantity": "the relaxation volume with the Fermi level tied to the valence band's edge, in Å³", "methods_and_checks": ["Plane-wave PAW DFT, from supercells' stresses, with each method on its own lattice. Against measurements, and as a share of their mean size, HSE06 missed the volumes of 12 dopants in Si, Ge, GaAs and diamond by 20% on average, the pressure shifts of 16 levels in Si, Ge, GaAs and InP by 19%, and the traceless dipoles of 6 defects in Si and diamond by 26%, with every clear sign right. Most of those levels' shifts are largely the band's own. No other host was checked, and so no oxide or nitride."], "members": [{"member": "B on a site of Mg", "HSE06": 1.3, "DD-r²SCAN": 0.9, "r²SCAN": 1.0, "HSEsol": 1.0}, {"member": "Li on a site of Mg", "HSE06": 0.8, "DD-r²SCAN": 1.0, "HSEsol": 0.3}, {"member": "Na on a site of Mg", "HSE06": 6.3, "DD-r²SCAN": 6.2, "HSEsol": 5.7}, {"member": "Ti on a site of Mg", "HSE06": 3.9, "DD-r²SCAN": 4.3, "r²SCAN": 3.7}, {"member": "a vacancy of Mg", "HSE06": 2.4, "DD-r²SCAN": 2.6, "r²SCAN": 1.1, "HSEsol": 1.8}], "agreement": {"margin": 0.7, "all methods": {"on_each_member's_sign": {"agree": 4, "disagree": 0, "too_close_to_tell": 1}, "on_each_pair's_order": {"agree": 8, "disagree": 0, "too_close_to_tell": 2}}, "DD-r²SCAN against HSE06": {"on_each_member's_sign": {"agree": 5, "disagree": 0}, "on_each_pair's_order": {"agree": 9, "disagree": 0, "too_close_to_tell": 1}, "mean_difference": 0.06, "mean_absolute_difference_as_percent_of_the_mean_size": 8.8, "mean_absolute_difference_in_changes_between_members_as_percent_of_their_mean_size": 14.0}, "HSEsol against HSE06": {"on_each_member's_sign": {"agree": 3, "disagree": 0, "too_close_to_tell": 1}, "on_each_pair's_order": {"agree": 5, "disagree": 0, "too_close_to_tell": 1}, "mean_difference": -0.5, "mean_absolute_difference_as_percent_of_the_mean_size": 18.5, "mean_absolute_difference_in_changes_between_members_as_percent_of_their_mean_size": 5.7}, "r²SCAN against HSE06": {"on_each_member's_sign": {"agree": 3, "disagree": 0}, "on_each_pair's_order": {"agree": 2, "disagree": 0, "too_close_to_tell": 1}, "mean_difference": -0.6, "mean_absolute_difference_as_percent_of_the_mean_size": 23.7, "mean_absolute_difference_in_changes_between_members_as_percent_of_their_mean_size": 42.3}}}]}